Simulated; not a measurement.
{"formula": "Zr9In2Sn", "space_group": "P4/mmm", "property": "orbital make-up of the electronic states", "method": {"name": "r²SCAN, with Löwdin's projections of the states", "program": "our DFT code", "known_error": "In our tests on 61 crystals, our DFT code and VASP agreed within 0.05 eV on a centre and 1 point on a share nine times in ten, but another choice of orbitals often changes a share by 10 to 60% of itself, and typically moves a centre by 0.1 eV, or by 0.3 for an early metal's d and 0.7 for a metal's p."}, "notes": ["Our DFT code projects the states on free atoms' orbitals, made orthogonal by Löwdin's method, and our own script averages over energy, so counts and shares are approximate.", "A shell's centre is the mean energy of the middle 80% of its filled states, over all its element's atoms, and its marks are the means around their 10% and 90% points. Its count includes its share of the bonds, so a formally empty shell has one too.", "Energies are from the Fermi level, and states are counted down to −17 eV. A shell may have gaps between its marks, so its centre is a mean and needn't be a level. Weight in a distant band can pull a mark far out, and the centre too.", "Densities of states are of both spins, and are converged to about 5%, except beside narrow peaks and in dips. Those at the Fermi level are averaged over about 0.1 eV, so beside a steep edge they take in its tail.", "The rest of the states lies in shells that aren't named, such as most elements' outer s, or in no orbital, as between the atoms. Most metals' empty p shells aren't projected on, so their neighbours' counts and shares take in part of that weight.", "These states are calculated without spin–orbit coupling, which would split In 5p and Sn 5p."], "values": {"filled_shells": {"Zr 4d": {"electrons_per_atom": 3.1, "centre_eV": -1.5, "lower_mark_eV": -3.7, "upper_mark_eV": -0.3}, "In 5s": {"electrons_per_atom": 1.1, "centre_eV": -6.34, "lower_mark_eV": -7.1, "upper_mark_eV": -4.6}, "In 5p": {"electrons_per_atom": 2.5, "centre_eV": -2.37, "lower_mark_eV": -3.9, "upper_mark_eV": -1.0}, "Sn 5s": {"electrons_per_atom": 1.3, "centre_eV": -8.3, "lower_mark_eV": -8.8, "upper_mark_eV": -6.7}, "Sn 5p": {"electrons_per_atom": 3.0, "centre_eV": -3.12, "lower_mark_eV": -4.3, "upper_mark_eV": -1.5}}, "states_at_the_fermi_level_per_eV_per_atom": 0.64, "mean_states_per_eV_per_atom_in_ranges_from_the_fermi_level": {"−1.5 to 0 eV": 0.94, "−0.3 to 0 eV": 0.85, "0 to 0.3 eV": 0.89, "0 to 1.5 eV": 0.83}, "shares_at_the_fermi_level_percent": {"Zr 4d": 79, "In 5p": 7, "Sn 5p": 4, "the rest": 10}, "states_at_the_fermi_level_per_eV_per_atom_of_its_element": {"Zr 4d": 0.67, "In 5s": 0.017, "In 5p": 0.25, "Sn 5s": 0.012, "Sn 5p": 0.32}}, "structure": {"cell": {"a": 4.467, "c": 13.376}, "sites": [["Zr", "1a", 0, 0, 0], ["Zr", "2e", 0, 0.5, 0.5], ["Zr", "2g", 0, 0, 0.3335], ["Zr", "4i", 0, 0.5, 0.1657], ["In", "2h", 0.5, 0.5, 0.3333], ["Sn", "1c", 0.5, 0.5, 0]], "relaxed_in": "r²SCAN", "starting_structure": "a guess, made by putting other elements into another crystal's structure, and relaxing or resizing it with learned potentials"}, "ground_state": {"method": "r²SCAN", "program": "our DFT code", "energy_above_hull_meV_per_atom": 10, "magnetic_order": "none"}, "notes_on_the_results": {"notes": ["Within 1.5 eV of the Fermi level the density of states, per eV and atom and averaged over about 0.1 eV, is highest (1.67) at +0.45 eV. It stays above half of that from +0.12 to +0.78 eV. Within 1.5 eV of the Fermi level it is lowest (0.16) at +1.25 eV."]}, "run_times": {"this_property": ["Our DFT code, r²SCAN single point with density of states (12 atoms, 192 k-points, 1,125-point k-mesh for the density of states): 21 s on 16 vCPUs (AMD EPYC)."]}}